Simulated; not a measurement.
{"formula": "Rb2ZrSi2O7", "space_group": "P2_1/m", "property": "orbital make-up of the electronic states", "method": {"name": "r²SCAN, with Löwdin's projections of the states", "program": "our DFT code", "known_error": "In our tests on 61 crystals, our DFT code and VASP agreed within 0.05 eV on a centre and 1 point on a share nine times in ten, but another choice of orbitals often changes a share by 10 to 60% of itself, and typically moves a centre by 0.1 eV, or by 0.3 for an early metal's d and 0.7 for a metal's p."}, "notes": ["Our DFT code projects the states on free atoms' orbitals, made orthogonal by Löwdin's method, and our own script averages over energy, so counts and shares are approximate.", "A shell's centre is the mean energy of the middle 80% of its filled states, over all its element's atoms, and its marks are the means around their 10% and 90% points. Its count includes its share of the bonds, so a formally empty shell has one too.", "What a shell has below the lowest energy that is counted, as in the 2s bands of N, O and F, is left out, so its count can be short.", "Energies are from the valence-band top, and states are counted down to −12 eV, or −17 for Rb 4p. A shell may have gaps between its marks, so its centre is a mean and needn't be a level. Weight in a distant band can pull a mark far out, and the centre too.", "The shares of the highest filled and the lowest empty state are means over any states that are degenerate with them. Those within 0.3 eV can differ, since a flatter band nearby can outweigh that state.", "The rest of the states lies in shells that aren't named, such as most elements' outer s, or in no orbital, as between the atoms. Most metals' empty p shells aren't projected on, so their neighbours' counts and shares take in part of that weight.", "These states are calculated without spin–orbit coupling, which would split Rb 4p.", "The remaining notes are on the crystal's structure and ground state.", "The gap in r²SCAN is typically 20 to 30% too narrow, by our tests."], "values": {"filled_shells": {"Rb 4p": {"electrons_per_atom": 6.0, "centre_eV": -8.97, "lower_mark_eV": -9.3, "upper_mark_eV": -8.5}, "Zr 4d": {"electrons_per_atom": 1.8, "centre_eV": -3.27, "lower_mark_eV": -5.6, "upper_mark_eV": -1.4}, "Si 3p": {"electrons_per_atom": 0.9, "centre_eV": -3.99, "lower_mark_eV": -6.8, "upper_mark_eV": -1.7}, "O 2p": {"electrons_per_atom": 5.1, "centre_eV": -2.29, "lower_mark_eV": -5.3, "upper_mark_eV": -0.5}}, "shares_within_0.3_eV_of_the_valence_band_top_percent": {"O 2p": 98, "the rest": 1}, "shares_within_0.3_eV_of_the_conduction_band_bottom_percent": {"Zr 4d": 75, "Si 3p": 8, "O 2p": 7, "the rest": 9}, "shares_of_the_highest_filled_state_percent": {"O 2p": 99, "the rest": 1}, "shares_of_the_lowest_empty_state_percent": {"Zr 4d": 66, "Si 3p": 11, "O 2p": 4, "the rest": 20}}, "structure": {"cell": {"a": 7.225, "b": 5.653, "c": 9.051, "beta": 107.55}, "sites": [["Rb", "2e", 0.1861, 0.25, 0.0431], ["Rb", "2e", 0.3035, 0.25, 0.4697], ["Zr", "2e", 0.7712, 0.25, 0.2384], ["Si", "2e", 0.5684, 0.25, 0.8251], ["Si", "2e", 0.904, 0.25, 0.6666], ["O", "2e", 0.6886, 0.25, 0.6956], ["O", "2e", 0.7236, 0.25, 0.9961], ["O", "2e", 0.8497, 0.25, 0.4794], ["O", "4f", 0.0151, 0.0123, 0.7457], ["O", "4f", 0.4376, 0.0122, 0.7871]], "relaxed_in": "r²SCAN", "starting_structure": "a guess, made by putting other elements into another crystal's structure, and relaxing or resizing it with learned potentials"}, "ground_state": {"method": "r²SCAN", "program": "our DFT code", "energy_above_hull_meV_per_atom": 0, "magnetic_order": "none"}, "notes_on_the_results": {"notes": ["The highest energy at which Rb 4p holds most of the states is −8.55 eV, and the next band begins 0.90 eV above that."]}, "run_times": {"this_property": ["Our DFT code, r²SCAN single point with density of states (24 atoms, 60 k-points, 560-point k-mesh for the density of states): 55 s on 16 vCPUs (Intel Xeon)."]}}